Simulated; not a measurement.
{"property": "local vibrational modes of a defect", "host": "wurtzite AlN", "formula": "AlN", "defect": "B on a site of Al paired with Mg on a site of Al", "symbol": "B_Al–Mg_Al", "charge": "0", "space_group_of_the_host": "P6_3mc", "series": ["Local modes of B on a site of Al paired with another defect, in wurtzite AlN", "Local modes of B_Al–Mg_Al in wurtzite AlN, by charge", "Local modes of B_Al–Mg_Al(0) across hosts"], "method": "Every value is calculated by DFT, and not measured, in the plane-wave PAW program VASP 6.6.1, and is in the meta-GGA r²SCAN unless it's under another method's name. The cell has 72 sites, on the lattice of r²SCAN in our DFT code, with one mean-value k-point, a cutoff of 500 eV and the PAW files Al, B_GW, Mg and N_GW_new. Each run began with a rough one in PBEsol. The form and spin that it starts from were the lowest at this charge in HSE06, in a search of many sites, shapes and spins in our DFT code, on an earlier build, in which this charge is stable for some Fermi levels. That leaves out states whose carrier spreads into the host's bands. Such a search misses a lower form in about 4% of cases. r²SCAN relaxed that start, and moved the light atom (B#1) by ±0.02 Å along three axes. The other force constants began as the perfect supercell's in r²SCAN, with guessed springs for new bonds. Those that a local mode needs were then calculated, by further moves along it, until at least 95% of it lay along calculated moves. That analysis is by our own code. To compare methods, the screened hybrid HSE06 and the GGAs PBEsol and RPBE were each set to relax the defect in that cell, and to move it there along the highest of those modes, up to three (only the highest of a degenerate set), allowing for a small change in their shape. All keep that one lattice. Each method's own would change its values. There is no dispersion term, spin–orbit coupling, temperature or zero-point expansion of the lattice.", "lab_check": "For modes of heavier atoms, r²SCAN passed a check against 45 measured lines in semiconductors, with none in an oxide. It found no mode for one. Its harmonic values of the rest were 2.0% off on average and 9% at worst, and its changes between defects in one host were 8% off, with the right sign in 269 of the 270 that were over 3%. HSE06 was about 2% off, and PBEsol and RPBE 3 to 4% too low. Over both H and heavier atoms, 45 isotope shifts were 4.6% off. Most of the measured lines were read in abstracts, reviews and tables, and no mode in a gap of the host's bands was among them.", "known_error": "In 95 defects in oxides, nitrides and other crystals with wide gaps, a cell of about twice this size changed local modes by 0.5% on average and 2.6% at most, but for one that relaxed otherwise. A 2×2×2 k-mesh changed those of about 120 defects by 0.2% on average and 3% at most. Harder PAW files at 950 eV changed 115 defects' modes by 0.5% on average and 7% at most. Moving every atom changed three defects' by at most 0.2%. A mode near a band's edge can count as local in one cell and not in another, and one can be missed if it's weakly localised, above all in a gap, or if it lies mostly on a displaced neighbour. Under 1,000 cm⁻¹ HSE06's values, which come from its forces, are now and then rough. ", "definitions": "A local mode here lies outside the perfect crystal's phonon bands (over 1% above their top, or in a gap and 2.5% clear of them), and has at least 30% of its kinetic energy on the light atoms and their neighbours. The defect's other atoms may have modes of their own, which are given apart, and only where they were calculated and lie over 2% above the bands. The point group is that of the atoms within about 3 Å of the defect, to 0.05 Å. Modes that it makes degenerate are given as one, at their mean, since the cell's shape and its k-points can split them, and can lower the point group too. Wavenumbers are harmonic unless they're called anharmonic, and are for each element's commonest isotope. Whether a mode shows in infrared absorption or Raman scattering isn't calculated. A light atom's force constants and own wavenumbers are with every other atom held, along its three principal axes, and aren't lines of a spectrum. Its quartiles are those of the wavenumbers among which its kinetic energy along that axis is shared once all atoms move. Inside the host's bands these are rough, since they rest mostly on the perfect crystal's force constants, and are no sharp lines. A small v is a vacancy.", "structure_in_r²SCAN": {"shape": "One B lies 0.57 Å from a 4-fold site of Al, with 3 N at 1.47 to 1.55 Å. One Mg lies on a 4-fold site of Al, with 4 N at 2.02 to 2.12 Å. Those two atoms are 3.17 Å apart.", "point_group": "Cs", "atoms_Å": {"B#1": "0.000 0.000 0.000", "N#2": "0.269 -0.158 1.437", "N#3": "0.389 1.329 -0.686", "N#4": "-0.960 -0.997 -0.690", "Mg#5": "1.981 -1.144 2.201", "N#6": "2.259 -1.310 -0.854"}, "largest_force_left_eV/Å": 0.007}, "electrons_in_r²SCAN": {"net_spin_μB": 1, "moments_in_the_atoms'_spheres_μB": {"N#6": 0.57}, "least_gap_within_one_spin_at_the_k_point_eV": 1.37, "energies_of_other_net_spins_above_it_unrelaxed_eV": {"3 μB": 5.25}}, "top_of_the_host's_phonon_bands_in_r²SCAN": "898 cm⁻¹, from the force constants of a perfect cell of 160 sites. Those lack the long-range field of the longest longitudinal optical waves, which may lie higher, or in a gap. Without that field a gap among the optical bands can also close, and a mode in it then isn't listed.", "local_modes": [{"r²SCAN_wavenumber_cm⁻¹": 1062, "degeneracy": 1, "lies": "18% above the host's phonon bands", "motion": "It mainly stretches N#2–B#1.", "shares_of_its_kinetic_energy": {"B#1": 0.61, "N#2": 0.31}, "moves_for_a_longest_of_1": {"B#1": "-0.20 0.13 -0.97", "N#2": "0.11 -0.06 0.62", "N#3": "0.02 -0.01 0.13", "N#4": "0.02 -0.01 0.13"}, "changes_of_bonds_with_those_moves": {"B#1–N#2": 1.63, "B#1–N#3": -0.55, "B#1–N#4": -0.54}, "direction_of_B#1's_move": "14° from the c axis", "isotopes_in_r²SCAN": [{"change": "¹⁰B in place of ¹¹B at B#1", "wavenumber_cm⁻¹": 1094, "shift_cm⁻¹": 32.2}, {"change": "¹⁵N in place of ¹⁴N at N#2", "wavenumber_cm⁻¹": 1051, "shift_cm⁻¹": -10.5}], "by_method_cm⁻¹": {"r²SCAN": 1062, "HSE06": 1089, "PBEsol": 1059, "RPBE": 1061}, "methods'_range_as_%_of_their_mean": 2.8}, {"r²SCAN_wavenumber_cm⁻¹": 930, "degeneracy": 1, "lies": "3% above the host's phonon bands, but so near them that the longest longitudinal optical waves, which the cell lacks, may reach it", "shares_of_its_kinetic_energy": {"B#1": 0.51, "N#3": 0.09, "N#4": 0.09, "N#2": 0.06}, "moves_for_a_longest_of_1": {"B#1": "-0.50 -0.87 -0.01", "N#2": "0.15 0.26 0.01", "N#3": "0.18 0.32 -0.09", "N#4": "0.17 0.31 0.08"}, "changes_of_bonds_with_those_moves": {"B#1–N#3": 1.23, "B#1–N#4": -1.22}, "direction_of_B#1's_move": "89° from the c axis", "isotopes_in_r²SCAN": [{"change": "¹⁰B in place of ¹¹B at B#1", "wavenumber_cm⁻¹": 954, "shift_cm⁻¹": 24.3}], "by_method_cm⁻¹": {"r²SCAN": 930, "HSE06": 959, "PBEsol": 939, "RPBE": 938}, "methods'_range_as_%_of_their_mean": 3.2}, {"r²SCAN_wavenumber_cm⁻¹": 606, "degeneracy": 1, "lies": "in the gap between the host's phonon bands, from 577 to 623 cm⁻¹", "motion": "It's mostly a motion of other atoms, with under a tenth of its kinetic energy on B#1.", "shares_of_its_kinetic_energy": {"N#3": 0.2, "N#4": 0.19, "N#2": 0.14, "B#1": 0.03}, "moves_for_a_longest_of_1": {"B#1": "-0.20 -0.35 0.02", "N#2": "-0.40 -0.74 0.00", "N#3": "0.02 0.09 1.00", "N#4": "0.05 0.06 -0.97", "Mg#5": "0.06 0.11 0.03"}, "isotopes_in_r²SCAN": [{"change": "¹⁰B in place of ¹¹B at B#1", "wavenumber_cm⁻¹": 607, "shift_cm⁻¹": 0.7}], "by_method_cm⁻¹": {"r²SCAN": 606, "HSE06": 604, "PBEsol": 596, "RPBE": 601}, "methods'_range_as_%_of_their_mean": 1.7}], "light_atoms_in_r²SCAN": [{"atom": "B#1", "neighbours_Å": {"N#2": 1.471, "N#3": 1.546, "N#4": 1.547}, "principal_axes": [{"axis": "0.21 -0.13 0.97", "force_constant_eV/Å²": 32.4, "own_wavenumber_cm⁻¹": 894, "quartiles_cm⁻¹": [520, 1060, 1060]}, {"axis": "0.51 0.86 0.00", "force_constant_eV/Å²": 24.7, "own_wavenumber_cm⁻¹": 781, "quartiles_cm⁻¹": [520, 930, 930]}, {"axis": "0.84 -0.49 -0.25", "force_constant_eV/Å²": 17.1, "own_wavenumber_cm⁻¹": 650, "quartiles_cm⁻¹": [530, 700, 760]}]}], "bonds_by_method_Å": {"B#1–N#2": {"r²SCAN": 1.471, "HSE06": 1.468, "PBEsol": 1.474, "RPBE": 1.475}}, "host_crystal": {"primitive_cell_Å": ["3.1071 0.0000 0.0000", "-1.5536 2.6908 0.0000", "0.0000 0.0000 4.9789"], "supercell_matrices": {"72 sites": [[-3, -1, -1], [3, 1, -1], [0, -3, 1]]}}, "run_times": ["r²SCAN relaxation, force constants and local modes, in VASP, in the small cell (72 atoms): 3,126 s on 16 vCPUs (AMD EPYC).", "HSE06 relaxation and displacements, in VASP, in the small cell (72 atoms): 1,032 s on 32 vCPUs (AMD EPYC).", "PBEsol relaxation and displacements, in VASP, in the small cell (72 atoms): 526 s on 16 vCPUs (AMD EPYC).", "RPBE relaxation and displacements, in VASP, in the small cell (72 atoms): 552 s on 16 vCPUs (Intel Xeon).", "r²SCAN single point at another spin, in VASP, in the small cell (72 atoms): 111 s on 16 vCPUs (Intel Xeon)."]}